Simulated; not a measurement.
{"formula": "Ra2Ca2Sb2O", "space_group": "I4/mmm", "property": "Bader charges", "method": {"name": "r²SCAN+rVV10, with Bader's analysis of the density", "program": "our DFT code", "known_error": "In our tests on over 100 crystals, our DFT code's and VASP's mean charges of an element differed by 0.01 e in the median, and by about 0.3 e at most, in perchlorates, where our DFT code's match a calculation with all the electrons."}, "notes": ["A Bader charge is not an oxidation state: in a salt it's usually smaller, and in an alloy it also counts how the atoms share the space.", "Our own script averages the atoms' charges, and gives any maximum of the density on a bond between two like atoms of a non-metal or metalloid to those atoms.", "The values leave out spin–orbit coupling.", "The remaining notes are on the crystal's structure and ground state.", "Nearly all the compounds of Ra from which the hull is built are copies of like elements' compounds, so a missing competing phase is likelier than usual.", "Without spin–orbit coupling, a narrow gap in r²SCAN+rVV10 of a compound of Sb, Te, Hg or Tl can be too wide as well as too narrow.", "With spin–orbit coupling a gap in r²SCAN+rVV10 is usually too narrow, so it needn't be nearer the real one than the gap without."], "structure": {"cell": {"a": 4.946, "c": 18.036}, "sites": [["Ra", "4e", 0, 0, 0.1659], ["Ca", "4c", 0, 0.5, 0], ["Sb", "4e", 0, 0, 0.3773], ["O", "2a", 0, 0, 0]], "relaxed_in": "r²SCAN+rVV10", "starting_structure": "a guess, made by putting other elements into another crystal's structure, with its cell estimated from like compounds, by learned potentials and a fit to DFT's volumes"}, "values": {"mean_charges_e": {"Ra": 1.31, "Ca": 1.43, "Sb": -1.97, "O": -1.55}, "mean_basin_volumes_Å3": {"Ra": 34.4, "Ca": 14.2, "Sb": 52.6, "O": 18.0}}, "ground_state": {"method": "r²SCAN+rVV10", "program": "our DFT code", "energy_above_hull_meV_per_atom": 0, "magnetic_order": "none"}, "run_times": {"this_property": ["Our DFT code, r²SCAN+rVV10 single point with Bader charges (7 atoms, 243 k-points): 31 s on 4 vCPUs (Intel Xeon)."]}}